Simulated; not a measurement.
{"formula": "Ba3Be2O5", "space_group": "P2_1/c", "property": "effective masses", "method": {"name": "r²SCAN without spin–orbit coupling or phonons, as the bare bands' conductivity masses, averaged over each edge's carriers at 300 K", "program": "The DFT code and BoltzTraP2 26.3.1", "known_error": "In our tests against HSE06 with spin–orbit coupling, r²SCAN's mean masses were 8% off for the electrons of 12 semiconductors and 13% off for the holes of nine, which were mostly too light."}, "notes": ["A carrier's mass is the harmonic mean over directions.", "The distance to the next band is the least at one k-point, among the states within 0.1 eV of the edge.", "Coordinates of k are in the reciprocal axes of the conventional cell.", "The remaining notes are on the crystal's structure and ground state.", "The gap in r²SCAN is typically 20 to 30% too narrow, by our tests."], "values": {"electron_mass_mₑ": 0.58, "electron_masses_by_direction_mₑ": {"at 19° from a": 0.38, "at 19° from the normal to the ab plane": 0.72, "along b": 0.93}, "electron_density_of_states_mass_mₑ": 0.6, "effective_density_of_conduction_states_at_300_K_per_cm3": 1.2e+19, "conduction_bottom_at": "Γ", "distance_to_the_next_conduction_band_eV": 0.35, "hole_mass_mₑ": 2.2, "hole_masses_by_direction_mₑ": {"at 14° from [101]": 1.2, "along b": 3.6, "at 25° from [10−1]": 4.7}, "hole_density_of_states_mass_mₑ": 2.5, "effective_density_of_valence_states_at_300_K_per_cm3": 1e+20, "valence_top_at": "zone-boundary point k = (0.5, 0, 0)", "distance_to_the_next_valence_band_eV": 0.04}, "structure": {"cell": {"a": 3.981, "b": 10.152, "c": 8.36, "beta": 101.15}, "sites": [["Ba", "2a", 0, 0, 0], ["Ba", "4e", 0.4845, 0.1806, 0.6354], ["Be", "4e", 0.1481, 0.6016, 0.1356], ["O", "2c", 0, 0, 0.5], ["O", "4e", 0.0756, 0.7488, 0.0921], ["O", "4e", 0.4064, 0.5561, 0.2876]], "relaxed_in": "r²SCAN", "starting_structure": "a guess, made by putting other elements into another crystal's structure, and relaxing or resizing it with learned potentials"}, "ground_state": {"method": "r²SCAN", "program": "dft", "energy_above_hull_meV_per_atom": 10, "magnetic_order": "none"}, "run_times": {"this_property": ["r²SCAN single point with band energies, 6 runs (20 atoms, 36 k-points): from 9 s (bands at 63 k-points) to 23 s (bands at 320 k-points) on 16 vCPUs (AMD EPYC), summing to 90 s.", "BoltzTraP2, band interpolation and Boltzmann transport (20 atoms, 9 bands, 623 irreducible k-points): 33 s on 4 vCPUs (AMD EPYC).", "Together these used 26 vCPU-minutes."]}}